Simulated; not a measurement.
{"formula": "Rb3SbAt", "space_group": "C2/m", "property": "orbital make-up of the electronic states", "method": {"name": "r²SCAN+rVV10, with Löwdin's projections of the states", "program": "our DFT code", "known_error": "In our tests on 61 crystals, our DFT code and VASP agreed within 0.05 eV on a centre and 1 point on a share nine times in ten, but another choice of orbitals often changes a share by 10 to 60% of itself, and typically moves a centre by 0.1 eV, or by 0.3 for an early metal's d and 0.7 for a metal's p."}, "notes": ["Our DFT code projects the states on free atoms' orbitals, made orthogonal by Löwdin's method, and our own script averages over energy, so counts and shares are approximate.", "A shell's centre is the mean energy of the middle 80% of its filled states, over all its element's atoms, and its marks are the means around their 10% and 90% points. Its count includes its share of the bonds, so a formally empty shell has one too.", "Energies are from the valence-band top, and states are counted down to −17 eV. A shell may have gaps between its marks, so its centre is a mean and needn't be a level. Weight in a distant band can pull a mark far out, and the centre too.", "The shares of the highest filled and the lowest empty state are means over any states that are degenerate with them. Those within 0.3 eV can differ, since a flatter band nearby can outweigh that state.", "These states are calculated without spin–orbit coupling, which would split At 6p, Rb 4p and Sb 5p, and could mix or swap the make-up of the band edges.", "The remaining notes are on the crystal's structure and ground state.", "Nearly all the compounds of At from which the hull is built are copies of like elements' compounds, so a missing competing phase is likelier than usual.", "Spin–orbit coupling, left out unless a result names it, is strong in At. In our r²SCAN tests it raised four astatides' formation energies by 0.2 eV per At atom, lowered KAtF₄'s by as much, and narrowed the astatides' gaps by up to 0.9 eV.", "The ground state's two gaps alone don't show whether spin–orbit coupling has inverted the bands.", "With spin–orbit coupling a gap in r²SCAN+rVV10 is usually too narrow, unless the bands are inverted, so it needn't be nearer the real one than the gap without."], "caution": "Some of these results are doubtful; see the notes after them.", "structure": {"cell": {"a": 12.025, "b": 5.981, "c": 14.064, "beta": 108.15}, "sites": [["Rb", "4i", 0.1015, 0, 0.3577], ["Rb", "4i", 0.3114, 0, 0.1657], ["Rb", "4i", 0.3609, 0, 0.9121], ["Sb", "4i", 0.043, 0, 0.9133], ["At", "4i", 0.2045, 0, 0.6379]], "relaxed_in": "r²SCAN+rVV10", "starting_structure": "a guess, made by putting other elements into another crystal's structure, with its cell estimated from like compounds, by learned potentials and a fit to DFT's volumes"}, "values": {"filled_shells": {"Rb 4p": {"electrons_per_atom": 6.0, "centre_eV": -12.81, "lower_mark_eV": -13.1, "upper_mark_eV": -12.2}, "Sb 5s": {"electrons_per_atom": 1.8, "centre_eV": -8.07, "lower_mark_eV": -9.1, "upper_mark_eV": -7.0}, "Sb 5p": {"electrons_per_atom": 4.4, "centre_eV": -1.16, "lower_mark_eV": -2.6, "upper_mark_eV": -0.2}, "At 6p": {"electrons_per_atom": 5.7, "centre_eV": -3.82, "lower_mark_eV": -4.1, "upper_mark_eV": -3.6}}, "shares_within_0.3_eV_of_the_valence_band_top_percent": {"Sb 5p": 85, "At 6p": 1, "the rest": 14}, "shares_within_0.3_eV_of_the_conduction_band_bottom_percent": {"Sb 5p": 11, "Sb 5s": 5, "At 6p": 2, "the rest": 82}, "shares_of_the_highest_filled_state_percent": {"Sb 5p": 93, "the rest": 7}, "shares_of_the_lowest_empty_state_percent": {"Sb 5p": 11, "Sb 5s": 4, "At 6p": 1, "the rest": 84}}, "ground_state": {"method": "r²SCAN+rVV10", "program": "our DFT code", "energy_above_hull_meV_per_atom": 23, "magnetic_order": "none"}, "notes_on_the_results": {"notes": ["The highest energy at which Rb 4p holds most of the states is −12.11 eV, and the next band begins 2.95 eV above that.", "The rest of the states lies in shells that aren't named, such as most elements' outer s, or in no orbital, as between the atoms. At the conduction-band bottom it is so large that the named shells are a poor description. Most metals' empty p shells aren't projected on, so their neighbours' counts and shares take in part of that weight.", "The remaining notes are on the crystal's structure and ground state.", "In r²SCAN+rVV10, a gap as narrow as this crystal's is often half the real one, or less."]}, "run_times": {"this_property": ["Our DFT code, r²SCAN+rVV10 single point with density of states (10 atoms, 6×6×6 k-mesh, 11×11×11 k-mesh for the density of states): 2.5 min on 16 vCPUs (Intel Xeon)."]}}